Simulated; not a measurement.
{"series": "Ta clusters on bare TiN(100)", "what_changes": "the number of atoms", "about": "These values are gathered from the members' own records, and the series may have further members that aren't given here. A pair of members is compared in the methods that have both. The methods disagree on it if two put it in opposite orders, each by more than any stated margin, and it's otherwise too close to tell if one is within that margin. Signs are counted likewise. A percentage is null where the mean size is within the margin. Agreement between methods doesn't show that they're right.", "quantities": [{"quantity": "binding of the last atom, against a lone adatom, in eV", "methods_and_checks": ["Slab DFT in our DFT code, on the lowest flat and heaped clusters that a search with learned potentials and DFT found. Each semilocal method relaxed those, and any hybrid's or VASP's values are single points. A positive binding is a gain. One that breaks or much stretches a bond of the slab counts as reacted, and is used only where no other was found, or where most clusters react. A cluster is heaped if an atom sits on top of others, or stands over 1.2 Å above one and clearly further from the slab, so an upright one counts. Any other is called flat, and can be tilted, puckered or even three-dimensional. Either may be a saddle. This method missed our own marks against measurements. In r²SCAN+rVV10, dimers' binding on metals had a median error of 47% (0.09 eV; always guessing the measured median gives 34%), too strong in 6 of 14, with the right sign in 10 of 11 changes over 0.1 eV. Lone atoms' binding, nearly all on metals, had a median error of 26% (0.53 eV; always guessing the measured median gives 15%), too strong in 21 of 26, with the right sign in 48 of 62 changes over 0.1 eV. Whether the flat cluster of six is the lower gave the observed wetting in 50 of 59 pairs, and wrongly said 'wets' in 9 and 'does not wet' in 0, while guessing that metals alone are wetted gets 50. No nitride, silica or passivated face was among these. The search can miss a form's lowest cluster, and the slab, its mesh or a sheet's cell can be too small. A search of twice the effort from another seed, on 25 random pairs whose surface mostly stays intact, ended over 0.1 eV lower for 8 of 129 structures and as much higher for 1 (by at most 1.2 eV, or 11% of that one's binding against free atoms). It found 6 forms that the first hadn't, and missed 3. With a denser mesh (and a metal one layer thicker) or a wider sheet, the binding per atom of 12 clusters of four against free atoms moved by at most 0.09 eV (2%). Heaped less flat moved by at most 0.11 eV (10% of its mean size), but for one case whose new search missed the lowest heap, by 2.0 eV."], "members": [{"member": "2 atoms", "note": "Its own record lists doubts.", "r²SCAN+rVV10": 2.49, "RPBE": 2.53, "PBEsol": 2.8}, {"member": "3 atoms", "note": "Its own record lists doubts.", "r²SCAN+rVV10": 2.28, "RPBE": 2.21, "PBEsol": 2.39}, {"member": "4 atoms", "note": "Its own record lists doubts.", "r²SCAN+rVV10": 4.0, "RPBE": 3.83, "PBEsol": 4.23}, {"member": "5 atoms", "note": "Its own record lists doubts.", "r²SCAN+rVV10": 2.1, "RPBE": 2.29, "PBEsol": 2.04}, {"member": "6 atoms", "note": "Its own record lists doubts.", "r²SCAN+rVV10": 3.35, "RPBE": 2.85, "PBEsol": 3.55}], "agreement": {"margin": 0.05, "all methods": {"on_each_member's_sign": {"agree": 5, "disagree": 0}, "on_each_pair's_order": {"agree": 9, "disagree": 1}}, "RPBE against r²SCAN+rVV10": {"on_each_member's_sign": {"agree": 5, "disagree": 0}, "on_each_pair's_order": {"agree": 9, "disagree": 1}, "mean_difference": -0.102, "mean_absolute_difference_as_percent_of_the_mean_size": 6.8, "mean_absolute_difference_in_changes_between_members_as_percent_of_their_mean_size": 32.6}, "PBEsol against r²SCAN+rVV10": {"on_each_member's_sign": {"agree": 5, "disagree": 0}, "on_each_pair's_order": {"agree": 10, "disagree": 0}, "mean_difference": 0.158, "mean_absolute_difference_as_percent_of_the_mean_size": 6.4, "mean_absolute_difference_in_changes_between_members_as_percent_of_their_mean_size": 17.7}}}, {"quantity": "energy per atom over the bulk metal, in eV", "methods_and_checks": ["Slab DFT in our DFT code, on the lowest flat and heaped clusters that a search with learned potentials and DFT found. Each semilocal method relaxed those, and any hybrid's or VASP's values are single points. A positive binding is a gain. One that breaks or much stretches a bond of the slab counts as reacted, and is used only where no other was found, or where most clusters react. A cluster is heaped if an atom sits on top of others, or stands over 1.2 Å above one and clearly further from the slab, so an upright one counts. Any other is called flat, and can be tilted, puckered or even three-dimensional. Either may be a saddle. This method missed our own marks against measurements. In r²SCAN+rVV10, dimers' binding on metals had a median error of 47% (0.09 eV; always guessing the measured median gives 34%), too strong in 6 of 14, with the right sign in 10 of 11 changes over 0.1 eV. Lone atoms' binding, nearly all on metals, had a median error of 26% (0.53 eV; always guessing the measured median gives 15%), too strong in 21 of 26, with the right sign in 48 of 62 changes over 0.1 eV. Whether the flat cluster of six is the lower gave the observed wetting in 50 of 59 pairs, and wrongly said 'wets' in 9 and 'does not wet' in 0, while guessing that metals alone are wetted gets 50. No nitride, silica or passivated face was among these. The search can miss a form's lowest cluster, and the slab, its mesh or a sheet's cell can be too small. A search of twice the effort from another seed, on 25 random pairs whose surface mostly stays intact, ended over 0.1 eV lower for 8 of 129 structures and as much higher for 1 (by at most 1.2 eV, or 11% of that one's binding against free atoms). It found 6 forms that the first hadn't, and missed 3. With a denser mesh (and a metal one layer thicker) or a wider sheet, the binding per atom of 12 clusters of four against free atoms moved by at most 0.09 eV (2%). Heaped less flat moved by at most 0.11 eV (10% of its mean size), but for one case whose new search missed the lowest heap, by 2.0 eV."], "members": [{"member": "2 atoms", "note": "Its own record lists doubts.", "r²SCAN+rVV10": 2.88, "RPBE": 2.78, "PBEsol": 2.8}, {"member": "3 atoms", "note": "Its own record lists doubts.", "r²SCAN+rVV10": 2.53, "RPBE": 2.47, "PBEsol": 2.48}, {"member": "4 atoms", "note": "Its own record lists doubts.", "r²SCAN+rVV10": 1.93, "RPBE": 1.91, "PBEsol": 1.85}, {"member": "5 atoms", "note": "Its own record lists doubts.", "r²SCAN+rVV10": 1.95, "RPBE": 1.88, "PBEsol": 1.91}, {"member": "6 atoms", "note": "Its own record lists doubts.", "r²SCAN+rVV10": 1.76, "RPBE": 1.77, "PBEsol": 1.7}], "agreement": {"margin": 0.04, "all methods": {"on_each_member's_sign": {"agree": 5, "disagree": 0}, "on_each_pair's_order": {"agree": 9, "disagree": 0, "too_close_to_tell": 1}}, "RPBE against r²SCAN+rVV10": {"on_each_member's_sign": {"agree": 5, "disagree": 0}, "on_each_pair's_order": {"agree": 9, "disagree": 0, "too_close_to_tell": 1}, "mean_difference": -0.048, "mean_absolute_difference_as_percent_of_the_mean_size": 2.4, "mean_absolute_difference_in_changes_between_members_as_percent_of_their_mean_size": 9.5}, "PBEsol against r²SCAN+rVV10": {"on_each_member's_sign": {"agree": 5, "disagree": 0}, "on_each_pair's_order": {"agree": 9, "disagree": 0, "too_close_to_tell": 1}, "mean_difference": -0.062, "mean_absolute_difference_as_percent_of_the_mean_size": 2.8, "mean_absolute_difference_in_changes_between_members_as_percent_of_their_mean_size": 3.9}}}, {"quantity": "heaped less flat, for the whole cluster (positive if flat is lower), in eV", "methods_and_checks": ["Slab DFT in our DFT code, on the lowest flat and heaped clusters that a search with learned potentials and DFT found. Each semilocal method relaxed those, and any hybrid's or VASP's values are single points. A positive binding is a gain. One that breaks or much stretches a bond of the slab counts as reacted, and is used only where no other was found, or where most clusters react. A cluster is heaped if an atom sits on top of others, or stands over 1.2 Å above one and clearly further from the slab, so an upright one counts. Any other is called flat, and can be tilted, puckered or even three-dimensional. Either may be a saddle. This method missed our own marks against measurements. In r²SCAN+rVV10, dimers' binding on metals had a median error of 47% (0.09 eV; always guessing the measured median gives 34%), too strong in 6 of 14, with the right sign in 10 of 11 changes over 0.1 eV. Lone atoms' binding, nearly all on metals, had a median error of 26% (0.53 eV; always guessing the measured median gives 15%), too strong in 21 of 26, with the right sign in 48 of 62 changes over 0.1 eV. Whether the flat cluster of six is the lower gave the observed wetting in 50 of 59 pairs, and wrongly said 'wets' in 9 and 'does not wet' in 0, while guessing that metals alone are wetted gets 50. No nitride, silica or passivated face was among these. The search can miss a form's lowest cluster, and the slab, its mesh or a sheet's cell can be too small. A search of twice the effort from another seed, on 25 random pairs whose surface mostly stays intact, ended over 0.1 eV lower for 8 of 129 structures and as much higher for 1 (by at most 1.2 eV, or 11% of that one's binding against free atoms). It found 6 forms that the first hadn't, and missed 3. With a denser mesh (and a metal one layer thicker) or a wider sheet, the binding per atom of 12 clusters of four against free atoms moved by at most 0.09 eV (2%). Heaped less flat moved by at most 0.11 eV (10% of its mean size), but for one case whose new search missed the lowest heap, by 2.0 eV."], "members": [{"member": "4 atoms", "note": "Its own record lists doubts.", "r²SCAN+rVV10": 2.7, "RPBE": 2.25, "PBEsol": 3.04}, {"member": "5 atoms", "note": "Its own record lists doubts.", "r²SCAN+rVV10": -0.09, "RPBE": -0.44, "PBEsol": -0.07}, {"member": "6 atoms", "note": "Its own record lists doubts.", "r²SCAN+rVV10": 1.3, "RPBE": 0.92, "PBEsol": 1.44}], "agreement": {"margin": 0.05, "all methods": {"on_each_member's_sign": {"agree": 3, "disagree": 0}, "on_each_pair's_order": {"agree": 3, "disagree": 0}}, "RPBE against r²SCAN+rVV10": {"on_each_member's_sign": {"agree": 3, "disagree": 0}, "on_each_pair's_order": {"agree": 3, "disagree": 0}, "mean_difference": -0.393, "mean_absolute_difference_as_percent_of_the_mean_size": 28.9, "mean_absolute_difference_in_changes_between_members_as_percent_of_their_mean_size": 3.6}, "PBEsol against r²SCAN+rVV10": {"on_each_member's_sign": {"agree": 3, "disagree": 0}, "on_each_pair's_order": {"agree": 3, "disagree": 0}, "mean_difference": 0.167, "mean_absolute_difference_as_percent_of_the_mean_size": 12.2, "mean_absolute_difference_in_changes_between_members_as_percent_of_their_mean_size": 11.5}}}]}